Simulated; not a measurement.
{"series": "Adsorption of H2O2 on β-Si₃N₄(0001)", "what_changes": "how the surface is ended", "about": "These values are gathered from the members' own records, and the series may have further members that aren't given here. A pair of members is compared in the methods that have both. The methods disagree on it if two put it in opposite orders, each by more than any stated margin, and it's otherwise too close to tell if one is within that margin. Signs are counted likewise. A percentage is null where the mean size is within the margin. Agreement between methods doesn't show that they're right.", "quantities": [{"quantity": "adsorption energy, in eV", "methods_and_checks": ["Plane-wave PAW DFT, with one adsorbate in a periodic slab's cell. A learned potential proposed the poses, r²SCAN+rVV10 relaxed the best, and the other functionals took its lowest structure, which they relaxed again on metals and left as it was elsewhere, so another form may be lower in them. Each value is for the lowest structure found in which the adsorbate stays whole, counted from the clean slab and the free adsorbate, and is negative for binding. A member that reacted in every start, or in effect in its lowest structure, is missing. Reactions weren't searched for and no barrier was calculated, so a member with no remark on a lower product may be only metastable too. Members can also differ in their cell, as each one's coverage shows, and unlike surfaces in their slab's thickness and in how fully they're ended."], "members": [{"member": "bare β-Si₃N₄(0001)", "note": "0.7 per nm²; O bonded to the surface's Si at 1.81 Å, hydrogen-bonded; counted from a metastable form of the clean slab; the search also met a lower product of a reaction, at -6.72 eV in r²SCAN+rVV10; its class is unchecked against measurements", "r²SCAN+rVV10": -2.05, "rev-vdW-DF2": -1.82, "RPBE-D3": -1.62, "HSE06-D3": -1.98, "ωB97M-V": -1.97}, {"member": "β-Si₃N₄(0001) with 6.0 F and 6.0 NH per nm²", "note": "0.7 per nm²; hydrogen-bonded; its class is unchecked against measurements", "r²SCAN+rVV10": -0.59, "rev-vdW-DF2": -0.5, "RPBE-D3": -0.45, "HSE06-D3": -0.49, "ωB97M-V": -0.55}, {"member": "β-Si₃N₄(0001) with 6.0 NH₂ and 6.0 NH per nm²", "note": "0.7 per nm²; hydrogen-bonded; its class is unchecked against measurements", "r²SCAN+rVV10": -0.73, "rev-vdW-DF2": -0.61, "RPBE-D3": -0.65, "HSE06-D3": -0.63, "ωB97M-V": -0.61}, {"member": "β-Si₃N₄(0001) with 6.0 OH and 6.0 NH per nm²", "note": "0.7 per nm²; hydrogen-bonded; counted from a metastable form of the clean slab; its class is unchecked against measurements", "r²SCAN+rVV10": -0.74, "rev-vdW-DF2": -0.62, "RPBE-D3": -0.54, "HSE06-D3": -0.6, "ωB97M-V": -0.68}], "agreement": {"margin": 0.05, "all methods": {"on_each_member's_sign": {"agree": 4, "disagree": 0}, "on_each_pair's_order": {"agree": 5, "disagree": 1}}, "rev-vdW-DF2 against r²SCAN+rVV10": {"on_each_member's_sign": {"agree": 4, "disagree": 0}, "on_each_pair's_order": {"agree": 5, "disagree": 0, "too_close_to_tell": 1}, "mean_difference": 0.14, "mean_absolute_difference_as_percent_of_the_mean_size": 13.6, "mean_absolute_difference_in_changes_between_members_as_percent_of_their_mean_size": 9.6}, "RPBE-D3 against r²SCAN+rVV10": {"on_each_member's_sign": {"agree": 4, "disagree": 0}, "on_each_pair's_order": {"agree": 5, "disagree": 0, "too_close_to_tell": 1}, "mean_difference": 0.212, "mean_absolute_difference_as_percent_of_the_mean_size": 20.7, "mean_absolute_difference_in_changes_between_members_as_percent_of_their_mean_size": 25.3}, "HSE06-D3 against r²SCAN+rVV10": {"on_each_member's_sign": {"agree": 4, "disagree": 0}, "on_each_pair's_order": {"agree": 5, "disagree": 0, "too_close_to_tell": 1}, "mean_difference": 0.102, "mean_absolute_difference_as_percent_of_the_mean_size": 10.0, "mean_absolute_difference_in_changes_between_members_as_percent_of_their_mean_size": 4.8}, "ωB97M-V against r²SCAN+rVV10": {"on_each_member's_sign": {"agree": 4, "disagree": 0}, "on_each_pair's_order": {"agree": 5, "disagree": 0, "too_close_to_tell": 1}, "mean_difference": 0.075, "mean_absolute_difference_as_percent_of_the_mean_size": 7.3, "mean_absolute_difference_in_changes_between_members_as_percent_of_their_mean_size": 5.9}}}]}